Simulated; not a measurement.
{"series": "Thermal ALD on θ-CuAl₂(001) from Cu(hfac)(cod)", "what_changes": "the co-reactant", "about": "These values are gathered from the members' own records, and the series may have further members that aren't given here. A pair of members is compared in the methods that have both. The methods disagree on it if two put it in opposite orders, each by more than any stated margin, and it's otherwise too close to tell if one is within that margin. Signs are counted likewise. A percentage is null where the mean size is within the margin. Agreement between methods doesn't show that they're right.", "quantities": [{"quantity": "the width of the film's window of self-limited growth up to 400 °C, in K (25 for each temperature in it)", "methods_and_checks": ["Our own mean-field simulations of thermal ALD on one face of the film, every 25 °C from 50 to 650 °C, with rate constants from plane-wave DFT: rev-vdW-DF2's structures and vibrations, and each functional's single points. Doses are 10 Pa of the precursor for 2 s and 100 Pa of each co-reactant for 10 s. optB88-vdW is close kin to rev-vdW-DF2, and RPBE has no dispersion, which can give a molecule a false barrier to landing. The model has only the film's own surface and buries free carbon only where a quantity says so, so it can miss the decomposition that ends a real window. It assumes that by-products never return, so that an uphill cycle can run, that a dose of Si or B limits itself, and that just one layer of a compound film can react in a cycle, and mixes freely. It also assumes that H and a co-reactant's own species don't crowd the precursor's, though in DFT's layers they do. Many windows rest on that, so a note gives rev-vdW-DF2's value with shared crowding where it differs. Each cycle has its own list of steps, whose choice can change a carbon-bearing precursor's growth hundreds of times, and decide whether there is any. A full layer can jam, since a step's products need their whole size in it, which can give a false lack of growth. Growth can be very sensitive to those sizes: making one residue 7% smaller cut one cycle's a hundredfold, and giving fragments that differ only in H their own sizes, in place of one, moved some onsets by over 200 K, in several functionals alike. Growth counts as the film's where it's near its composition, the precursor doesn't go on depositing with its residues, and no one foreign solid stays favoured, with over one atom a nm² of its foreign elements on the face, through all the doses (in unlimited growth, the precursor's) of the last cycle, or of most of the last ones where they swing. One usually is after some dose, so a real film may be impure. Growth doesn't count as self-limited where a longer dose of the precursor, or of a co-reactant with Al or Zn, was found to raise the deposit steeply, to several layers. All four functionals put every checked deposition from a halide, a carbonyl or RuO4 too far uphill, by about half of its enthalpy's mean size, so a lack of growth, or etching, may be false even where they agree. This model missed our pass mark against published processes (70% of each outcome right, and temperatures within 50 K, better than guessing their median and 75% in order). So did an earlier version, whose cases guided its changes. It ran at its own doses, on flat faces, and is fitted to no case, but wasn't built blind to any. Growth counted, self-limited or not, at any temperature that the paper tried, unless one foreign solid stayed favoured. The figures are rev-vdW-DF2's. Its new cases are too few for a pass. Of 6 processes that grew the metal, it grew it in 3, but all of those are just old cases with one more dose. In 6 that grew an oxide or a nitride, it grew no metal, but nothing else either. For 7 precursors, its temperatures of decomposition were a mean 219 K from the published ones (42% of the absolute temperature; +162 K with its sign), or 120 K (23%; +40 K) if their carbon can become graphite, against 85 K for guessing their median. Many of the published ones are only upper bounds, and one is disputed. On the old cases, which are no test of the changes, it grew the metal in 19 of the 24 that did (RPBE in 4, and rev-vdW-DF2 in 2 if every adsorbate crowds every other), and wrongly in 3 of the 11 that didn't. It was off by 78 K (16%; +58 K) in 18 lowest reported temperatures of growth, against 47 K for guessing, and by 267 K (50%; +255 K) in 8 of decomposition, or 126 K (24%; +37 K) with graphite, against 86 K. Temperatures outside 50 to 650 °C count as those ends, and without graphite 9 of the 15 precursors didn't decompose below 650 °C. Most of the processes that grew the metal burn the ligands of Ru, Rh or Ir, and none confirms the model's growth from a chloride, or of a silicide or an aluminide. The model also missed our pass mark on published processes for Co, Cu, Ni, Pt, W and four nitrides, with no silicide or aluminide among them. They were listed beforehand, but the model was then changed after runs on closely related cycles, and a few weren't calculated. In rev-vdW-DF2 it grew the metal in 13 of 15 that did (7 if every adsorbate crowds every other, and 4 in RPBE), though two of those were only a Cu precursor's own decomposition. The count stayed at 13 until more of nitrogen's steps were added, which made it 14, but that came after these results had been seen, so the gain is no test. It grew the metal in just 2 of 12 more that had been set aside as poorer tests. It grew a conducting nitride in 2 of 10 that did, and only from 450 °C. Of 28 that gave an oxide, another nitride or nothing, it wrongly grew the conductor in 11 (4 with that crowding), and nothing in 14. With O₂ or O₃ as the only co-reactant, all 12 processes of Co, Cu, Ni and W really gave oxides, but it gave the metal in 7. It was off by a mean 122 K (23% of the absolute temperature; +89 K with its sign) in 11 lowest reported temperatures of growth, most of all on the nitrides, against 79 K for guessing their median. In 11 temperatures of decomposition, many only bounds and none on Cu or Ni, it was off by 264 K (51%; +264 K), or 135 K (26%; +84 K) with graphite, against 66 K. Those figures count as 650 °C the 2 that didn't grow below that, and the 7 that didn't decompose (1 with graphite)."], "members": [{"member": "Al(C2H5)3", "note": "As the precursor lands, a ligand already lets go of much of its hold on the metal, so its binding includes that, and its first barriers aren't those of the whole molecule. Whether a search finds such a form is partly chance, and can make similar precursors' binding differ by over 2 eV. The precursor's carbon has no sink in the model's main runs, so any that stays shuts the face, and limits the growth by assumption. A lack of deposition by the precursor alone, or a window's upper end, is therefore no sign that it's stable. In the other limit, if its carbon can also become graphite with no barrier, which may be too easy, the precursor alone still stops up to 650 °C in rev-vdW-DF2. Other residues, or fragments that don't reach bare C, can still shut the face, so that is no sign of stability either. Near or below the simulated amounts of F*, DFT's layers rebuild the face or react, so their saturation is unsure, and a real face may go on reacting.", "rev-vdW-DF2": 0.0, "r²SCAN+rVV10": 0.0, "optB88-vdW": 0.0, "RPBE": 0.0}, {"member": "Al(CH3)2Cl and then H2", "note": "As the precursor lands, a ligand already lets go of much of its hold on the metal, so its binding includes that, and its first barriers aren't those of the whole molecule. Whether a search finds such a form is partly chance, and can make similar precursors' binding differ by over 2 eV. The precursor's carbon has no sink in the model's main runs, so any that stays shuts the face, and limits the growth by assumption. A lack of deposition by the precursor alone, or a window's upper end, is therefore no sign that it's stable. In the other limit, if its carbon can also become graphite with no barrier, which may be too easy, the precursor alone still stops up to 650 °C in rev-vdW-DF2. Other residues, or fragments that don't reach bare C, can still shut the face, so that is no sign of stability either. Near or below the simulated amounts of F*, DFT's layers rebuild the face or react, so their saturation is unsure, and a real face may go on reacting.", "rev-vdW-DF2": 0.0, "r²SCAN+rVV10": 0.0, "optB88-vdW": 0.0, "RPBE": 0.0}, {"member": "Al(CH3)3", "note": "As the precursor lands, a ligand already lets go of much of its hold on the metal, so its binding includes that, and its first barriers aren't those of the whole molecule. Whether a search finds such a form is partly chance, and can make similar precursors' binding differ by over 2 eV. The precursor's carbon has no sink in the model's main runs, so any that stays shuts the face, and limits the growth by assumption. A lack of deposition by the precursor alone, or a window's upper end, is therefore no sign that it's stable. In the other limit, if its carbon can also become graphite with no barrier, which may be too easy, the precursor alone still stops up to 650 °C in rev-vdW-DF2. Other residues, or fragments that don't reach bare C, can still shut the face, so that is no sign of stability either. Near or below the simulated amounts of F*, DFT's layers rebuild the face or react, so their saturation is unsure, and a real face may go on reacting.", "rev-vdW-DF2": 0.0, "r²SCAN+rVV10": 0.0, "optB88-vdW": 0.0, "RPBE": 0.0}, {"member": "Al(CH3)3 and then H2", "note": "As the precursor lands, a ligand already lets go of much of its hold on the metal, so its binding includes that, and its first barriers aren't those of the whole molecule. Whether a search finds such a form is partly chance, and can make similar precursors' binding differ by over 2 eV. The precursor's carbon has no sink in the model's main runs, so any that stays shuts the face, and limits the growth by assumption. A lack of deposition by the precursor alone, or a window's upper end, is therefore no sign that it's stable. In the other limit, if its carbon can also become graphite with no barrier, which may be too easy, the precursor alone still stops up to 650 °C in rev-vdW-DF2. Other residues, or fragments that don't reach bare C, can still shut the face, so that is no sign of stability either. Near or below the simulated amounts of F*, DFT's layers rebuild the face or react, so their saturation is unsure, and a real face may go on reacting.", "rev-vdW-DF2": 0.0, "r²SCAN+rVV10": 0.0, "optB88-vdW": 0.0, "RPBE": 0.0}, {"member": "Al(CH3CH(CH2)CH3)3", "note": "As the precursor lands, a ligand already lets go of much of its hold on the metal, so its binding includes that, and its first barriers aren't those of the whole molecule. Whether a search finds such a form is partly chance, and can make similar precursors' binding differ by over 2 eV. The precursor's carbon has no sink in the model's main runs, so any that stays shuts the face, and limits the growth by assumption. A lack of deposition by the precursor alone, or a window's upper end, is therefore no sign that it's stable. In the other limit, if its carbon can also become graphite with no barrier, which may be too easy, the precursor alone still stops up to 650 °C in rev-vdW-DF2. Other residues, or fragments that don't reach bare C, can still shut the face, so that is no sign of stability either. Near or below the simulated amounts of F*, DFT's layers rebuild the face or react, so their saturation is unsure, and a real face may go on reacting.", "rev-vdW-DF2": 0.0, "r²SCAN+rVV10": 0.0, "optB88-vdW": 0.0, "RPBE": 0.0}, {"member": "Al(N(CH3)2)3 and then H2", "note": "As the precursor lands, a ligand already lets go of much of its hold on the metal, so its binding includes that, and its first barriers aren't those of the whole molecule. Whether a search finds such a form is partly chance, and can make similar precursors' binding differ by over 2 eV. The precursor's carbon has no sink in the model's main runs, so any that stays shuts the face, and limits the growth by assumption. A lack of deposition by the precursor alone, or a window's upper end, is therefore no sign that it's stable. In the other limit, if its carbon can also become graphite with no barrier, which may be too easy, the precursor alone still stops up to 650 °C in rev-vdW-DF2. Other residues, or fragments that don't reach bare C, can still shut the face, so that is no sign of stability either. Near or below the simulated amounts of F*, DFT's layers rebuild the face or react, so their saturation is unsure, and a real face may go on reacting.", "rev-vdW-DF2": 0.0, "r²SCAN+rVV10": 0.0, "optB88-vdW": 0.0, "RPBE": 0.0}, {"member": "AlCl3 and then H2", "note": "As the precursor lands, a ligand already lets go of much of its hold on the metal, so its binding includes that, and its first barriers aren't those of the whole molecule. Whether a search finds such a form is partly chance, and can make similar precursors' binding differ by over 2 eV. The precursor's carbon has no sink in the model's main runs, so any that stays shuts the face, and limits the growth by assumption. A lack of deposition by the precursor alone, or a window's upper end, is therefore no sign that it's stable. In the other limit, if its carbon can also become graphite with no barrier, which may be too easy, the precursor alone still stops up to 650 °C in rev-vdW-DF2. Other residues, or fragments that don't reach bare C, can still shut the face, so that is no sign of stability either. Near or below the simulated amounts of Cu* and F*, DFT's layers rebuild the face or react, so their saturation is unsure, and a real face may go on reacting.", "rev-vdW-DF2": 0.0, "r²SCAN+rVV10": 0.0, "optB88-vdW": 0.0, "RPBE": 0.0}, {"member": "AlH(CH3)2", "note": "As the precursor lands, a ligand already lets go of much of its hold on the metal, so its binding includes that, and its first barriers aren't those of the whole molecule. Whether a search finds such a form is partly chance, and can make similar precursors' binding differ by over 2 eV. The precursor's carbon has no sink in the model's main runs, so any that stays shuts the face, and limits the growth by assumption. A lack of deposition by the precursor alone, or a window's upper end, is therefore no sign that it's stable. In the other limit, if its carbon can also become graphite with no barrier, which may be too easy, the precursor alone still stops up to 650 °C in rev-vdW-DF2. Other residues, or fragments that don't reach bare C, can still shut the face, so that is no sign of stability either. No calculated solid limits how fast AlH3 can leave, so that volatility is assumed. At 125 °C in optB88-vdW, where no growth is given, Cu starts to deposit within 200 more cycles, though perhaps not as the pure film. A functional was run so long at one temperature at most, so growth may start late at others too. Near or below the simulated amounts of F* and O*, DFT's layers rebuild the face or react, so their saturation is unsure, and a real face may go on reacting.", "rev-vdW-DF2": 0.0, "r²SCAN+rVV10": 0.0, "optB88-vdW": 0.0, "RPBE": 0.0}, {"member": "AlH3(N(CH3)3)", "note": "As the precursor lands, a ligand already lets go of much of its hold on the metal, so its binding includes that, and its first barriers aren't those of the whole molecule. Whether a search finds such a form is partly chance, and can make similar precursors' binding differ by over 2 eV. The precursor's carbon has no sink in the model's main runs, so any that stays shuts the face, and limits the growth by assumption. A lack of deposition by the precursor alone, or a window's upper end, is therefore no sign that it's stable. In the other limit, if its carbon can also become graphite with no barrier, which may be too easy, the precursor alone still stops up to 650 °C in rev-vdW-DF2. Other residues, or fragments that don't reach bare C, can still shut the face, so that is no sign of stability either. No calculated solid limits how fast AlH3 can leave, so that volatility is assumed. Near or below the simulated amounts of F* and O*, DFT's layers rebuild the face or react, so their saturation is unsure, and a real face may go on reacting.", "rev-vdW-DF2": 0.0, "r²SCAN+rVV10": 0.0, "optB88-vdW": 0.0, "RPBE": 0.0}, {"member": "AlI3 and then H2", "note": "As the precursor lands, a ligand already lets go of much of its hold on the metal, so its binding includes that, and its first barriers aren't those of the whole molecule. Whether a search finds such a form is partly chance, and can make similar precursors' binding differ by over 2 eV. The precursor's carbon has no sink in the model's main runs, so any that stays shuts the face, and limits the growth by assumption. A lack of deposition by the precursor alone, or a window's upper end, is therefore no sign that it's stable. In the other limit, if its carbon can also become graphite with no barrier, which may be too easy, the precursor alone still stops up to 650 °C in rev-vdW-DF2. Other residues, or fragments that don't reach bare C, can still shut the face, so that is no sign of stability either. Up to 400 °C the film is etched as CuI in only some functionals (350 to 400 °C in RPBE), so that may be their error. At 350 °C that gas's vapour pressure is about 1e-5 Pa in rev-vdW-DF2, 1e-9 Pa in r²SCAN+rVV10, 1e-6 Pa in optB88-vdW and 1e2 Pa in RPBE. Near or below the simulated amounts of Cu* and F*, DFT's layers rebuild the face or react, so their saturation is unsure, and a real face may go on reacting.", "rev-vdW-DF2": 0.0, "r²SCAN+rVV10": 0.0, "optB88-vdW": 0.0, "RPBE": 0.0}], "agreement": {"margin": 25.0, "all methods but RPBE": {"on_each_member's_sign": {"agree": 0, "disagree": 0, "too_close_to_tell": 10}, "on_each_pair's_order": {"agree": 0, "disagree": 0, "too_close_to_tell": 45}}, "all methods": {"on_each_member's_sign": {"agree": 0, "disagree": 0, "too_close_to_tell": 10}, "on_each_pair's_order": {"agree": 0, "disagree": 0, "too_close_to_tell": 45}}, "r²SCAN+rVV10 against rev-vdW-DF2": {"on_each_member's_sign": {"agree": 0, "disagree": 0, "too_close_to_tell": 10}, "on_each_pair's_order": {"agree": 0, "disagree": 0, "too_close_to_tell": 45}, "mean_difference": 0.0, "mean_absolute_difference_as_percent_of_the_mean_size": null, "mean_absolute_difference_in_changes_between_members_as_percent_of_their_mean_size": null}, "optB88-vdW against rev-vdW-DF2": {"on_each_member's_sign": {"agree": 0, "disagree": 0, "too_close_to_tell": 10}, "on_each_pair's_order": {"agree": 0, "disagree": 0, "too_close_to_tell": 45}, "mean_difference": 0.0, "mean_absolute_difference_as_percent_of_the_mean_size": null, "mean_absolute_difference_in_changes_between_members_as_percent_of_their_mean_size": null}, "RPBE against rev-vdW-DF2": {"on_each_member's_sign": {"agree": 0, "disagree": 0, "too_close_to_tell": 10}, "on_each_pair's_order": {"agree": 0, "disagree": 0, "too_close_to_tell": 45}, "mean_difference": 0.0, "mean_absolute_difference_as_percent_of_the_mean_size": null, "mean_absolute_difference_in_changes_between_members_as_percent_of_their_mean_size": null}}}]}